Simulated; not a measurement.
{"formula": "La5Sn3Se", "space_group": "P6_3/mcm", "property": "magnetic ordering temperature, exchange couplings and magnons", "method": {"name": "r²SCAN linear response, with a classical Monte Carlo", "program": "The DFT code and UppASD 6.0.2"}, "notes": ["The spins are turned slightly, with all the electrons free to relax, and the energy is mapped on E = −Σ J e·e over pairs of unit vectors, so a positive J favours parallel spins.", "The Curie–Weiss temperature is much rougher than an ordering temperature, and can have the wrong sign where couplings compete.", "A coupling's neighbours are the number of such pairs that an atom of its first site has, on average.", "An element's sites are numbered as they come in the structure.", "The values leave out spin–orbit coupling."], "caution": "Some of these results are doubtful; see the notes after them.", "structure": {"cell": {"a": 9.644, "c": 7.205}, "sites": [["La", "4d", "1/3", "2/3", 0], ["La", "6g", 0.252, 0, 0.25], ["Sn", "6g", 0.6055, 0, 0.25], ["Se", "2b", 0, 0, 0]], "relaxed_in": "r²SCAN", "starting_structure": "a guess, made by putting other elements into another crystal's structure, and relaxing or resizing it with learned potentials"}, "values": {"curie_temperature_K": 94, "mean_field_temperature_K": 126, "curie_weiss_temperature_K": 126, "model_keeps_the_order": true, "magnon_bandwidth_meV": 225, "spin_wave_stiffness_meV_Å2": 816, "exchange_stiffness_pJ_per_m": 1.1, "mean_spins_with_what_they_induce_μB": {"La1": 0.47}, "chief_couplings": [{"pair": "La1–La1", "distance_Å": 3.6, "neighbours": 2, "J_meV": 7.69}, {"pair": "La1–La1", "distance_Å": 5.57, "neighbours": 3, "J_meV": 3.38}, {"pair": "La1–La1", "distance_Å": 7.2, "neighbours": 2, "J_meV": 0.83}, {"pair": "La1–La1", "distance_Å": 9.11, "neighbours": 6, "J_meV": -0.43}, {"pair": "La1–La1", "distance_Å": 9.64, "neighbours": 6, "J_meV": 0.6}, {"pair": "La1–La1", "distance_Å": 10.3, "neighbours": 12, "J_meV": 0.18}, {"pair": "La1–La1", "distance_Å": 10.81, "neighbours": 2, "J_meV": 0.45}]}, "ground_state": {"method": "r²SCAN", "program": "dft", "energy_above_hull_meV_per_atom": 0, "magnetic_order": "ferromagnetic"}, "notes_on_the_results": {"notes": ["No d or f shell in it has a moment of over 0.25 μB, so the model takes the atoms with the largest moments for its spins. Such moments needn't act as rigid spins, so its temperatures may be far off.", "In this calculation it is a metal. The moment on La2 (0.13 μB) counts as induced, and not as a spin. Induced moments are by Hirshfeld's partitioning.", "All of one atom's couplings add up to: La1 +32.7 meV. The model fades them out between 12 and 24 Å, and each sum is of the faded ones, though the chief couplings are given whole.", "In the model this order is stable against every small turn, so no spiral, canting or other order lies lower.", "Moments this small change their size as they turn, which the model leaves out, so the temperatures may be wrong by a factor of two or more.", "The magnons are from linear spin-wave theory without anisotropy. Their stiffness is the geometric mean of three principal values that run from 690 to 890 meV Å². The higher magnons would be broadened by the electrons' spin flips. The model holds these small moments at a fixed size, so its magnons may be far off.", "The response is on a k-mesh of 175 points, with a smearing of 0.1 eV.", "A metal's distant couplings converge slowly. In our test on 142 metals of up to 16 atoms, by the force theorem, a k-mesh 1.5 times as fine, with the couplings faded out by 36 Å, changed the mean-field temperature by a median 1%. It changed those stiffnesses and magnon speeds that we would give as values by a median 3%, and one in ten by over 14%, and it reversed the order's stability against small turns in 9 of the metals.", "The remaining notes are on the crystal's structure and ground state.", "DFT often gives a metal weak moments that the real one lacks, so this one's may not be real."]}, "run_times": {"this_property": ["r²SCAN single point (18 atoms, 36 k-points, spin-polarised, light settings): 32 s on 4 vCPUs (AMD EPYC).", "r²SCAN single point with exchange couplings (18 atoms, 175 k-points, spin-polarised): 19 min on 16 vCPUs (Intel Xeon).", "UppASD, classical Heisenberg Monte Carlo temperature scan with the model's ground state and spin waves (4 spins and 762 couplings per cell, supercells of some thousands of spins): 2.7 min on 2 vCPUs (AMD EPYC).", "Together these used 5.2 vCPU-hours."]}}